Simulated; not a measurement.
{"formula": "Rb5Te2Br2", "space_group": "Cmce", "property": "magnetic ground state among collinear orders", "method": {"name": "r²SCAN+rVV10", "program": "dft", "known_error": "On insulators without a U in our tests, it told rightly whether a magnet has a net moment or is an antiferromagnet in 124 of 135, missed measured ordered moments by 0.4 μB on average, and gave an order to 9 of 22 that really have none. Its competing phases and elements may have used any of our builds. Put on one zero, their energies agreed within 0.13 meV per atom in nine of ten, but about one magnetic run in fifty ended in another state."}, "notes": ["The moments are spins alone, and a site's is that within a sphere whose radius is about 0.4 of its atom's shortest bond.", "The values with spin–orbit coupling rest on a further run, with no atom moved and the spins started along c. All the others leave it out.", "Where the moments lie on non-metals, the gap in r²SCAN+rVV10 can be far narrower than a hybrid functional's."], "caution": "Some of these results are doubtful; see the notes after them.", "structure": {"cell": {"a": 17.289, "b": 9.252, "c": 9.31}, "sites": [["Rb", "4a", 0, 0, 0], ["Rb", "16g", 0.1405, 0.1668, 0.3374], ["Te", "8f", 0, 0.129, 0.63], ["Br", "8d", 0.2022, 0, 0]], "relaxed_in": "r²SCAN+rVV10", "starting_structure": "a guess, made by putting other elements into a known structure and scaling its cell"}, "values": {"magnetic_order": "ferromagnetic", "kind_of_order_is_decided_in_this_method": false, "net_moment_μB_per_formula_unit": 1.0, "magnetisation_T": 0.031, "site_moments_μB": {"Te": 0.34}, "with_spin_orbit": {"sizes_of_spin_moments_μB": {"Te": 0.33}, "net_spin_moment_μB_per_formula_unit": 0.97}, "without_it_on_the_same_k_points": {"sizes_of_spin_moments_μB": {"Te": 0.34}, "net_spin_moment_μB_per_formula_unit": 1.0}, "list_of_orders": [{"order": "spins opposed in none of the Te–Te pairs at 5.14 Å and all at 8.93 Å", "energy_meV_per_magnetic_atom": 0.0}, {"order": "parallel spins", "energy_meV_per_magnetic_atom": 0}, {"order": "spins opposed in half of the Te–Te pairs at 5.14 Å and half at 8.93 Å", "energy_meV_per_magnetic_atom": 0.6}, {"order": "spins opposed in all of the Te–Te pairs at 5.14 Å and all at 8.93 Å", "energy_meV_per_magnetic_atom": 2.5}]}, "ground_state": {"method": "r²SCAN+rVV10", "program": "dft", "energy_above_hull_meV_per_atom": 50}, "notes_on_the_results": {"notes": ["By their coarse meshes of k-points, the list's energies can be several meV off.", "The magnetic order is undecided, since the lowest states are too close to rank with confidence. One of them has opposed spins and no net moment, and the values are for another.", "This is the lowest state found from 12 collinear starts. The list's distances and energies, per Te, are from rougher runs with fewer k-points, on the structure relaxed from parallel spins. With the full k-points, and relaxed only where that promised a gain, the best other state lies within 0.1 meV per Te of it. In the rougher runs, an opposed order at +0.6 meV per Te has a gap in r²SCAN+rVV10 that is 0.07 eV wider than parallel spins'. The list leaves out further states, from +2.5 up."]}}